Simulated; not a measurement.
{"property": "segregation of a dopant, solute or vacancy to a planar fault", "host": "Au", "host_structure": "fcc", "fault": "top of the slip by 1/6[1 1 -2] on (1 1 1)", "guest": "Rh on a site of Au", "series": ["Guests on sites of Au at the top of the slip by 1/6[1 1 -2] on (1 1 1) in fcc Au"], "definition": "A segregation energy is that of the cell with the guest at a site, less that with it at the reference, 10.8 Å from the fault's middle. A negative one means that the fault binds the guest. The crystal has slipped by 0.55 of the vector, where its energy is highest, so a negative one lowers the barrier to slip.", "method": "r²SCAN, with plane waves and PAW, in a fixed periodic cell of 108 sites, in which the faults lie 22 Å apart and the guest 10.1 Å from its images. The learned potential PET-MAD, which knows no charge, relaxed 15 starts, with the guest or its neighbours pushed off each site. r²SCAN relaxed every atom, from each ideal site, keeping each start's symmetry, with each atomic plane's centre held sideways. The plane waves faded out smoothly about a cutoff of 450 eV, with Gaussian smearing of 0.2 eV, and energies are taken to zero width. It was relaxed on 4×4×1 k-points, and its energy is on 6×6×2. The DFT code's search for lower electronic states ran on each final structure, on the coarser mesh, and included magnetic ones. PBEsol and RPBE repeated the main sites as single points on r²SCAN's structures, at 360 and 360 eV. The structures were scaled by 0.990 for PBEsol and 1.018 for RPBE, which brings the pure host to that functional's own volume. There is no spin–orbit coupling, and no vibration or temperature. Neighbours are listed out to 3.56 Å, or to 1.22 times the nearest one's distance if that is more.", "known_errors": "These segregation energies haven't been checked against measurements. Wider or longer cells, or denser k-meshes, moved the energies of ten substitutional solutes in nonmagnetic elemental metals by 0.005 eV (5%) on average, and at most by 0.02. Larger cells weren't tried in compounds. A search with three times the starts and no symmetry changed one of 13 cases drawn at random, none of them an interstitial, by over 0.01 eV. That was Ni in TiN, by 0.06, which can leave its site in several directions. A metal's expansion is an estimate, corrected by the finer mesh's stress and a guessed stiffness, and can differ by 0.05 Å from its relaxed structure's.", "segregation_energy_on_the_site_nearest_the_fault's_middle_eV": {"r2SCAN": 0.121, "PBEsol": 0.132, "RPBE": 0.105}, "agreement": "The methods agree on the sign. They span 0.027, or 23% of their mean size.", "lowest_site_near_the_fault": {"height_ang": -6.0, "segregation_energy_eV": {"r2SCAN": 0.011, "PBEsol": 0.012, "RPBE": 0.007}}, "sites": [{"height_ang": -1.23, "segregation_energy_eV": {"r2SCAN": 0.121, "PBEsol": 0.132, "RPBE": 0.105}, "r2SCAN": {"without_the_guest": {"neighbours_ang": "2 Au at 2.857, 6 Au at 2.916, 3 Au at 2.924, 1 Au at 3.462", "bader_charge_e": 0.0}, "neighbours_ang": "2 Au at 2.816, 5 Au at 2.873, 2 Au at 2.876, 2 Au at 2.884, 1 Au at 3.469", "move_off_the_site_ang": 0.02, "bader_charge_e": 0.14, "segregation_on_the_coarser_mesh_eV": 0.084}}, {"height_ang": -3.62, "segregation_energy_eV": {"r2SCAN": 0.04, "PBEsol": 0.045, "RPBE": 0.033}, "r2SCAN": {"without_the_guest": {"neighbours_ang": "9 Au at 2.916, 3 Au at 2.924", "bader_charge_e": 0.0}, "neighbours_ang": "3 Au at 2.869, 4 Au at 2.877, 5 Au at 2.884", "move_off_the_site_ang": 0.01, "bader_charge_e": 0.14, "segregation_on_the_coarser_mesh_eV": 0.028}}, {"height_ang": -6.0, "segregation_energy_eV": {"r2SCAN": 0.011, "PBEsol": 0.012, "RPBE": 0.007}, "r2SCAN": {"without_the_guest": {"neighbours_ang": "12 Au at 2.916", "bader_charge_e": 0.0}, "neighbours_ang": "6 Au at 2.875, 6 Au at 2.880", "move_off_the_site_ang": 0.0, "bader_charge_e": 0.14, "segregation_on_the_coarser_mesh_eV": 0.014}}, {"height_ang": -8.38, "segregation_energy_eV": {"r2SCAN": 0.004}, "r2SCAN": {"without_the_guest": {"neighbours_ang": "12 Au at 2.916", "bader_charge_e": 0.0}, "neighbours_ang": "8 Au at 2.876, 4 Au at 2.880", "move_off_the_site_ang": 0.0, "bader_charge_e": 0.14, "segregation_on_the_coarser_mesh_eV": 0.004}}, {"height_ang": -10.76, "role": "the reference", "stands_at_eV": 0.0, "r2SCAN": {"without_the_guest": {"neighbours_ang": "12 Au at 2.917", "bader_charge_e": 0.0}, "neighbours_ang": "8 Au at 2.876, 4 Au at 2.880", "move_off_the_site_ang": 0.0, "bader_charge_e": 0.14}}], "change_in_the_fault's_energy_for_each_percent_of_those_sites_mJ_per_m2": {"about": "It's an estimate for dilute guests spread at random, with no segregation. One part sums the energies on the 6 atomic planes of Au nearest the fault, and is uncertain by about 0.7, from the reference alone. The other is from the fault's own stress, as each per cent changes the lattice by −0.077%, taken as alike along all axes.", "r2SCAN": 5.6, "its_parts": {"from_the_sites": 7.5, "from_the_lattice": -1.9}}, "relaxation_volume_at_the_reference_from_the_cell's_pressure_r2SCAN_ang3": -4.1, "clean_fault_r2SCAN": {"energy_mJ_per_m2": 76.1, "expansion_along_the_normal_ang": 0.09, "volume_for_each_site_ang3": 17.62}, "perfect_crystal_r2SCAN": {"space_group": "Fm-3m (225)", "unstrained_cell_to_which_the_indices_refer": {"a_ang": 4.124, "b_ang": 4.124, "c_ang": 4.124, "alpha": 90.0, "beta": 90.0, "gamma": 90.0}, "bulk_modulus_at_fixed_shape_and_sites_GPa": 154}, "structures_r2SCAN": {"about": "The atoms are those nearest the guest, in Å from it, with z along the fault's normal.", "cell_ang": [[8.749, -5.051, 0.0], [0.0, 10.103, 0.0], [0.802, 0.463, 21.524]], "at_a_height_of_-1.23_ang": ["Rh 0.000 0.000 0.000", "Au 0.782 -1.207 2.421", "Au -0.654 1.281 2.421", "Au -1.441 -0.832 -2.340", "Au 1.433 2.489 0.021", "Au 2.872 -0.004 0.021", "Au 1.438 -0.831 -2.347", "Au -0.001 1.661 -2.347", "Au -1.433 -2.494 0.022", "Au -2.876 0.006 0.022", "Au 1.438 -2.500 0.006", "Au -1.446 2.495 0.006", "Au -2.113 -1.220 2.466", "Au 2.258 1.303 2.464", "Au 2.931 1.692 -2.378", "Au -0.003 -3.386 -2.377", "Au -2.934 1.690 -2.377", "Au -0.656 -3.752 2.466", "Au -3.577 1.308 2.466", "Au 3.716 -1.223 2.467", "Au 0.799 3.829 2.467", "Au -0.653 -0.377 4.845", "Au 2.257 -3.740 2.456", "Au -2.110 3.825 2.456", "Au 1.456 0.841 -4.745", "Au -0.003 -1.685 -4.744", "Au -1.461 0.840 -4.744", "Au -4.369 -0.836 -2.360", "Au -2.908 -3.366 -2.360", "Au 2.903 -3.365 -2.366"], "at_the_reference": ["Rh 0.000 0.000 0.000", "Au 1.438 0.830 2.347", "Au -1.438 -0.830 -2.347", "Au -0.001 -1.660 2.347", "Au 1.438 -0.830 -2.347", "Au -1.438 0.830 2.347", "Au 0.001 1.660 -2.347", "Au 1.439 -2.493 0.000", "Au -1.439 2.493 0.000", "Au 1.441 2.494 0.000", "Au 2.880 0.001 0.000", "Au -1.441 -2.494 0.000", "Au -2.880 -0.001 0.000", "Au 0.000 -3.386 -2.385", "Au 2.932 -1.693 2.385", "Au -2.932 1.693 -2.385", "Au 0.000 3.386 2.385", "Au 2.933 1.693 -2.386", "Au -2.933 -1.693 2.386", "Au 1.461 -4.197 2.371", "Au 2.904 -3.364 -2.371", "Au -2.904 3.364 2.371", "Au -1.461 4.197 -2.371", "Au 2.904 3.364 2.371", "Au -4.366 -0.833 -2.371", "Au 4.366 0.833 2.371", "Au -2.904 -3.364 -2.371", "Au 1.458 -0.842 4.749", "Au 0.000 -1.684 -4.749", "Au 0.000 1.684 4.749"]}, "run_times": ["r²SCAN relaxation of the perfect crystal, in the DFT code (1 atoms): 12 s on 8 vCPUs (AMD EPYC).", "r²SCAN single points of the perfect crystal, in the DFT code (9 atoms): 137 s on 8 vCPUs (AMD EPYC).", "r²SCAN relaxations and single points along a slip, in the DFT code, 2 runs (9 atoms): 99 to 1,285 s each on 16 vCPUs (AMD EPYC).", "a search of a guest's sites and forms on the learned potential PET-MAD (108 atoms): 48 s on 16 vCPUs (AMD EPYC).", "r²SCAN runs of the wide cell without a guest, in the DFT code, 2 runs (108 atoms): 181 to 742 s each on 16 vCPUs (AMD EPYC, Intel Xeon 6975P-C).", "r²SCAN relaxation and single point of a guest at one site, in the DFT code, 5 runs (108 atoms): 1,396 to 4,056 s each on 16 vCPUs (AMD EPYC, Intel Xeon, Intel Xeon 6975P-C).", "PBEsol search for the perfect crystal's volume, in the DFT code (1 atoms): 5 s on 8 vCPUs (AMD EPYC).", "PBEsol single points on r²SCAN's structures, in the DFT code, 4 runs (108 atoms): 714 to 1,096 s each on 16 vCPUs (Intel Xeon, Intel Xeon 6975P-C).", "RPBE search for the perfect crystal's volume, in the DFT code (1 atoms): 5 s on 8 vCPUs (AMD EPYC).", "RPBE single points on r²SCAN's structures, in the DFT code, 4 runs (108 atoms): 418 to 753 s each on 16 vCPUs (AMD EPYC, Intel Xeon, Intel Xeon 6975P-C)."]}